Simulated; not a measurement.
{"series": "Ru at the Σ5 (210)[001] symmetric tilt boundary of bcc metals", "what_changes": "the host", "about": "These values are gathered from the members' own records, and the series may have further members that aren't given here. A pair of members is compared in the methods that have both. The methods disagree on it if two put it in opposite orders, each by more than any stated margin, and it's otherwise too close to tell if one is within that margin. Signs are counted likewise. A percentage is null where the mean size is within the margin. Agreement between methods doesn't show that they're right.", "quantities": [{"quantity": "segregation energy, in eV: the guest's lowest form at the boundary less its lowest in the bulk, so negative where it's bound", "methods_and_checks": ["r²SCAN relaxations, from a learned potential's search, with the other methods as single points on those structures, scaled to their own lattices. They're at 0 K, with one guest in a small periodic cell. In our tests on 14 cases in metals, twice the area moved the lowest segregation energy by 0.04 eV on average (6% of the mean size, and at most 0.20 eV), and the change in the work of separation by 0.05 eV on average (5% of the mean size, and at most 0.39 eV). Harder searches on other potentials found a form over 0.05 eV lower, in the bulk or at the boundary, in none of 40 random cases, and on the faces in 1 of 40. This sort missed its lab check, of segregation energies in metals. Differences between guests' enthalpies in one metal were off by 0.43 eV, or 139% of their measured size. The median of three of our higher-energy boundaries stood for a polycrystal. Ours is the lowest site's energy at 0 K, while a measurement is made hot, and averages over many sites."], "members": [{"member": "Mo", "r²SCAN": -0.97, "PBEsol": -0.92, "RPBE": -0.9}, {"member": "W", "r²SCAN": -1.47, "PBEsol": -1.4, "RPBE": -1.38}], "agreement": {"margin": 0.05, "all methods": {"on_each_member's_sign": {"agree": 2, "disagree": 0}, "on_each_pair's_order": {"agree": 1, "disagree": 0}}, "PBEsol against r²SCAN": {"on_each_member's_sign": {"agree": 2, "disagree": 0}, "on_each_pair's_order": {"agree": 1, "disagree": 0}, "mean_difference": 0.06, "mean_absolute_difference_as_percent_of_the_mean_size": 4.9, "mean_absolute_difference_in_changes_between_members_as_percent_of_their_mean_size": 4.0}, "RPBE against r²SCAN": {"on_each_member's_sign": {"agree": 2, "disagree": 0}, "on_each_pair's_order": {"agree": 1, "disagree": 0}, "mean_difference": 0.08, "mean_absolute_difference_as_percent_of_the_mean_size": 6.6, "mean_absolute_difference_in_changes_between_members_as_percent_of_their_mean_size": 4.0}}}, {"quantity": "change in the ideal work of separation, in eV for each guest, when the boundary is parted into two free faces, with the guest in its lowest form on or just under either face", "methods_and_checks": ["r²SCAN relaxations, from a learned potential's search, with the other methods as single points on those structures, scaled to their own lattices. They're at 0 K, with one guest in a small periodic cell. In our tests on 14 cases in metals, twice the area moved the lowest segregation energy by 0.04 eV on average (6% of the mean size, and at most 0.20 eV), and the change in the work of separation by 0.05 eV on average (5% of the mean size, and at most 0.39 eV). Harder searches on other potentials found a form over 0.05 eV lower, in the bulk or at the boundary, in none of 40 random cases, and on the faces in 1 of 40. This sort passed its lab check, of the sign of a guest's effect on cohesion in metals. Most of those measurements are loose, and the size of the change is unchecked."], "members": [{"member": "Mo", "note": "Relaxed again without the guest, the host of the lowest form on the faces ends in another form, 0.25 eV below the clean parted cell in r²SCAN. The guest's energies there count from that host. If it takes that form only once the guest has gone, they're too high by as much.", "r²SCAN": -0.06, "PBEsol": -0.02, "RPBE": -0.09}, {"member": "W", "r²SCAN": -0.36, "PBEsol": -0.23, "RPBE": -0.38}], "agreement": {"margin": 0.05, "all methods": {"on_each_member's_sign": {"agree": 1, "disagree": 0, "too_close_to_tell": 1}, "on_each_pair's_order": {"agree": 1, "disagree": 0}}, "PBEsol against r²SCAN": {"on_each_member's_sign": {"agree": 1, "disagree": 0, "too_close_to_tell": 1}, "on_each_pair's_order": {"agree": 1, "disagree": 0}, "mean_difference": 0.085, "mean_absolute_difference_as_percent_of_the_mean_size": 40.5, "mean_absolute_difference_in_changes_between_members_as_percent_of_their_mean_size": 30.0}, "RPBE against r²SCAN": {"on_each_member's_sign": {"agree": 2, "disagree": 0}, "on_each_pair's_order": {"agree": 1, "disagree": 0}, "mean_difference": -0.025, "mean_absolute_difference_as_percent_of_the_mean_size": 11.9, "mean_absolute_difference_in_changes_between_members_as_percent_of_their_mean_size": 3.3}}}]}